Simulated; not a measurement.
{"formula": "Y3Ru2", "space_group": "I4/mmm", "property": "orbital make-up of the electronic states", "method": {"name": "r²SCAN+rVV10, with Löwdin's projections of the states", "program": "our DFT code", "known_error": "In our tests on 61 crystals, our DFT code and VASP agreed within 0.05 eV on a centre and 1 point on a share nine times in ten, but another choice of orbitals often changes a share by 10 to 60% of itself, and typically moves a centre by 0.1 eV, or by 0.3 for an early metal's d and 0.7 for a metal's p."}, "notes": ["Our DFT code projects the states on free atoms' orbitals, made orthogonal by Löwdin's method, and our own script averages over energy, so counts and shares are approximate.", "A shell's centre is the mean energy of the middle 80% of its filled states, over all its element's atoms, and its marks are the means around their 10% and 90% points. Its count includes its share of the bonds, so a formally empty shell has one too.", "Energies are from the Fermi level, and states are counted down to −12 eV, or −17 for Y 4d. A shell may have gaps between its marks, so its centre is a mean and needn't be a level. Weight in a distant band can pull a mark far out, and the centre too.", "Densities of states are of both spins, and are converged to about 5%, except beside narrow peaks and in dips. Those at the Fermi level are averaged over about 0.1 eV, so beside a steep edge they take in its tail.", "The rest of the states lies in shells that aren't named, such as most elements' outer s, or in no orbital, as between the atoms. Most metals' empty p shells aren't projected on, so their neighbours' counts and shares take in part of that weight.", "The d shell of Y is wide enough to take in part of the neighbours' states, so its weight in the filled states and at the Fermi level can be too high."], "values": {"filled_shells": {"Y 4d": {"electrons_per_atom": 2.0, "centre_eV": -1.77, "lower_mark_eV": -3.0, "upper_mark_eV": -0.4}, "Ru 4d": {"electrons_per_atom": 7.5, "centre_eV": -1.7, "lower_mark_eV": -2.8, "upper_mark_eV": -0.8}}, "states_at_the_fermi_level_per_eV_per_atom": 0.44, "mean_states_per_eV_per_atom_in_ranges_from_the_fermi_level": {"−1.5 to 0 eV": 1.26, "−0.3 to 0 eV": 0.57, "0 to 0.3 eV": 0.36, "0 to 1.5 eV": 0.73}, "shares_at_the_fermi_level_percent": {"Y 4d": 52, "Ru 4d": 27, "the rest": 22}, "states_at_the_fermi_level_per_eV_per_atom_of_its_element": {"Y 4d": 0.38, "Ru 4d": 0.29}}, "structure": {"cell": {"a": 3.411, "c": 19.299}, "sites": [["Y", "2a", 0, 0, 0], ["Y", "4e", 0, 0, 0.1714], ["Ru", "4e", 0, 0, 0.4085]], "relaxed_in": "r²SCAN+rVV10", "starting_structure": "a guess, made by putting other elements into another crystal's structure, and relaxing or resizing it with learned potentials"}, "ground_state": {"method": "r²SCAN+rVV10", "program": "our DFT code", "energy_above_hull_meV_per_atom": 0, "magnetic_order": "none"}, "notes_on_the_results": {"notes": ["Within 1.5 eV of the Fermi level the density of states, per eV and atom and averaged over about 0.1 eV, is highest (1.99) at −1.30 eV. Within 1.5 eV of the Fermi level it is lowest (0.33) at +0.25 eV."]}, "run_times": {"this_property": ["Our DFT code, r²SCAN+rVV10 single point with density of states (5 atoms, 11×11×11 k-mesh, 20×20×20 k-mesh for the density of states): 19 s on 16 vCPUs (AMD EPYC)."]}}